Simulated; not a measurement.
{"series": "Adsorption of the radicals CH3, NH2, OH and F on hydroxylated β-Ga₂O₃(010), with 5.8 terminal OH and 5.8 bridging OH per nm²", "what_changes": "the element", "about": "These values are gathered from the members' own records, and the series may have further members that aren't given here. A pair of members is compared in the methods that have both. The methods disagree on it if two put it in opposite orders, each by more than any stated margin, and it's otherwise too close to tell if one is within that margin. Signs are counted likewise. A percentage is null where the mean size is within the margin. Agreement between methods doesn't show that they're right.", "quantities": [{"quantity": "adsorption energy, in eV", "methods_and_checks": ["Plane-wave PAW DFT, with one adsorbate in a periodic slab's cell. A learned potential proposed the poses, r²SCAN+rVV10 relaxed the best, and the other functionals took its lowest structure, which they relaxed again on metals and left as it was elsewhere, so another form may be lower in them. Each value is for the lowest structure found in which the adsorbate stays whole, counted from the clean slab and the free adsorbate, and is negative for binding. A member that reacted in every start, or in effect in its lowest structure, is missing. Reactions weren't searched for and no barrier was calculated, so a member with no remark on a lower product may be only metastable too. Members can also differ in their cell, as each one's coverage shows, and unlike surfaces in their slab's thickness and in how fully they're ended."], "members": [{"member": "NH2", "note": "0.7 per nm²; N bonded to the surface's Ga at 2.10 Å; counted from a metastable form of the clean slab; its class is unchecked against measurements", "r²SCAN+rVV10": -0.93, "rev-vdW-DF2": -0.81, "RPBE-D3": -0.7, "HSE06-D3": -0.78, "ωB97M-V": -0.83}, {"member": "OH", "note": "0.7 per nm²; O bonded to the surface's Ga at 1.98 Å, hydrogen-bonded; counted from a metastable form of the clean slab; its class is unchecked against measurements", "r²SCAN+rVV10": -1.1, "rev-vdW-DF2": -1.18, "RPBE-D3": -0.98, "HSE06-D3": -0.75, "ωB97M-V": -0.71}, {"member": "F", "note": "0.7 per nm²; F bonded to the surface's Ga at 1.83 Å, hydrogen-bonded, with 1 Ga–O bond of the slab opened; counted from a metastable form of the clean slab; its class is unchecked against measurements", "r²SCAN+rVV10": -2.3, "rev-vdW-DF2": -2.42, "RPBE-D3": -2.14, "HSE06-D3": -1.85, "ωB97M-V": -1.81}], "agreement": {"margin": 0.05, "all methods": {"on_each_member's_sign": {"agree": 3, "disagree": 0}, "on_each_pair's_order": {"agree": 2, "disagree": 1}}, "rev-vdW-DF2 against r²SCAN+rVV10": {"on_each_member's_sign": {"agree": 3, "disagree": 0}, "on_each_pair's_order": {"agree": 3, "disagree": 0}, "mean_difference": -0.0267, "mean_absolute_difference_as_percent_of_the_mean_size": 7.4, "mean_absolute_difference_in_changes_between_members_as_percent_of_their_mean_size": 17.5}, "RPBE-D3 against r²SCAN+rVV10": {"on_each_member's_sign": {"agree": 3, "disagree": 0}, "on_each_pair's_order": {"agree": 3, "disagree": 0}, "mean_difference": 0.17, "mean_absolute_difference_as_percent_of_the_mean_size": 11.8, "mean_absolute_difference_in_changes_between_members_as_percent_of_their_mean_size": 8.0}, "HSE06-D3 against r²SCAN+rVV10": {"on_each_member's_sign": {"agree": 3, "disagree": 0}, "on_each_pair's_order": {"agree": 2, "disagree": 0, "too_close_to_tell": 1}, "mean_difference": 0.317, "mean_absolute_difference_as_percent_of_the_mean_size": 21.9, "mean_absolute_difference_in_changes_between_members_as_percent_of_their_mean_size": 21.9}, "ωB97M-V against r²SCAN+rVV10": {"on_each_member's_sign": {"agree": 3, "disagree": 0}, "on_each_pair's_order": {"agree": 2, "disagree": 1}, "mean_difference": 0.327, "mean_absolute_difference_as_percent_of_the_mean_size": 22.6, "mean_absolute_difference_in_changes_between_members_as_percent_of_their_mean_size": 28.5}}}]}